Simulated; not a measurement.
{"formula": "Fr2AuO2", "space_group": "I4/mmm", "property": "magnetic ground state among collinear orders", "method": {"name": "r²SCAN+rVV10", "program": "dft", "known_error": "On oxides and halides that come out as metals without a U in our tests, it told rightly whether a magnet has a net moment or is an antiferromagnet in 25 of 44, and gave moments to 32 of 38 that have no magnetic order."}, "notes": ["The moments are spins alone, and a site's is that within a sphere whose radius is about 0.4 of its atom's shortest bond.", "The values with spin–orbit coupling rest on a further run, with no atom moved and the spins started along c. All the others leave it out.", "Nearly all the compounds of Fr from which the hull is built are copies of like elements' compounds, so a missing competing phase is likelier than usual.", "Without a U, r²SCAN+rVV10 can turn an insulating oxide or halide with moments into a metal.", "r²SCAN+rVV10 can give a metal moments that are too large, or that the real one lacks, and can choose the wrong order."], "caution": "Some of these results are doubtful; see the notes after them.", "structure": {"cell": {"a": 4.432, "c": 14.309}, "sites": [["Fr", "4e", 0, 0, 0.3474], ["Au", "2a", 0, 0, 0], ["O", "4e", 0, 0, 0.1339]], "relaxed_in": "r²SCAN+rVV10", "starting_structure": "a guess, made by putting other elements into another crystal's structure, with its cell estimated from like compounds, by learned potentials and a fit to DFT's volumes"}, "values": {"magnetic_order": "ferromagnetic", "kind_of_order_is_decided_in_this_method": false, "net_moment_μB_per_formula_unit": 1.0, "magnetisation_T": 0.083, "site_moments_μB": {"Au": 0.21, "O": 0.34}, "spin_polarisation_at_fermi_level_percent": -100, "whole_band_gap_of_the_insulating_spin_eV": 2.72, "with_spin_orbit": {"sizes_of_spin_moments_μB": {"Au": 0.22, "O": 0.33}, "net_spin_moment_μB_per_formula_unit": 0.98}, "without_it_on_the_same_k_points": {"sizes_of_spin_moments_μB": {"Au": 0.21, "O": 0.34}, "net_spin_moment_μB_per_formula_unit": 1.0}, "list_of_orders": [{"order": "spins opposed in none of the Au–Au pairs at 4.36 Å, all at 4.50 Å and half at 7.81 Å", "energy_meV_per_magnetic_atom": -6.9}, {"order": "spins opposed in all of the Au–Au pairs at 4.36 Å, none at 4.50 Å and half at 7.81 Å", "energy_meV_per_magnetic_atom": -5.9}, {"order": "parallel spins", "energy_meV_per_magnetic_atom": 0}, {"order": "spins opposed in none of the Au–Au pairs at 4.36 Å, none at 4.50 Å and all at 7.81 Å", "energy_meV_per_magnetic_atom": 1.2}]}, "ground_state": {"method": "r²SCAN+rVV10", "program": "dft", "energy_above_hull_meV_per_atom": 6}, "notes_on_the_results": {"notes": ["Opposed spins lay about as low or lower in the rougher runs, and that order may not have been relaxed in the structure by which parallel spins then gained, so the kind of order isn't decided.", "By their coarse meshes of k-points, the list's energies can be several meV off.", "The polarisation is averaged over about 0.1 eV, and is negative since it favours the minority spin.", "This is the lowest state found from 15 collinear starts. The list's distances and energies, per Au, are from rougher runs with fewer k-points, on one structure close to the final one. With the full k-points, and relaxed only where that promised a gain, the best other state (spins opposed in none of the pairs at 4.36 Å, none at 4.50 Å and all at 7.81 Å) lies 7.2 meV per Au higher. The list leaves out further states, from +1.8 up.", "Parallel spins gain 6.3 meV per Au on leaving the crystal's symmetry, under which the electrons share a degenerate level's orbitals equally. That comes from filling some of those orbitals rather than others, together with the distortion, and mostly from the filling if the atoms hardly move.", "A distortion to a lower symmetry strains the crystal by up to 1.6%, which is averaged out in the structure that is given.", "It is a half-metal, with its gap in the majority spin."]}}